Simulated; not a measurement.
{"material": "F-43m AlAs(110) on Fm-3m Mg₂Ge(111)", "family": "junctions of semiconductors and insulators", "design": {"substrate": "Mg2Ge", "film": "AlAs", "fit": 1}, "method": "One abrupt interface between two stoichiometric slabs in vacuum, at 0 K, with the film strained to the substrate. Indices are on the axes of each space group's standard setting. Each crystal was relaxed beforehand in r²SCAN+rVV10 in VASP. The learned potential PET-MAD ranked its faces and endings, and with D3 chose the arrangement, and but for magnetic metals and some other magnets set the film's thinning and inner displacements and each slab's far face, which DFT holds as they are. r²SCAN+rVV10 in our DFT code (PAW, 480 eV, dipole correction) relaxed up to 6 Å on each side of the interface, and the same atoms of each slab alone, for up to three pairs of endings. The values are those of the pair with the highest work of separation less the cost of its two cuts, which is the potential's less what the bare slabs gain in DFT. Band edges are those of the unstrained bulk crystals in HSE06, plus any spin–orbit shift from r²SCAN in VASP, lined up by the atoms' potentials in each slab's middle, and followed to the interface along any field there.", "check_against_measurements": {"summary": "The valence offsets were compared with published measurements on 103 pairs, whatever face was measured, and the conduction offsets on 40, many of them derived from measured gaps. They were 0.91 and 0.93 eV off (root mean square). Half of the valence offsets were within 0.38 eV, but 19 missed by over 1 eV, and the worst by 3.9 eV. Sorted afterwards, those with a face that is said to be made neutral by a partly filled plane, or with a warning of a field, did no better than predicting no change, and those with a gap of over 6 eV were about 1.2 eV off. The work and the dipole are unchecked. About a fifth of the library was added after this comparison: most of its magnets, ordered alloys and semimetals, every crystal of over 24 atoms, and those with Pr, Nd or a noble gas.", "properties": {"valence offset": {"bar": "missed, with a mean error in a change of 0.92 eV, against a bar of 0.35 and 1.76 for predicting no change", "least_change_taken_as_resolved": "0.95 eV"}, "conduction offset": {"bar": "missed, with a mean error in a change of 0.70 eV, against a bar of 0.35 and 1.42 for predicting no change", "least_change_taken_as_resolved": "0.95 eV"}}}, "known_limit": "Our DFT code often warns that a k-mesh, which is shifted off Γ, lacks the crystal's symmetry. For 107 bulk crystals with that warning, the HSE06 gaps were within 0.1 eV of VASP's. Its effect on the slabs is untested.", "warnings": ["Nothing tests how far the two crystals would react in time, or whether this interface could be grown. Other faces, endings or oxygen contents can give very different values."], "substrate": {"formula": "Mg2Ge", "space_group": "Fm-3m", "lattice_lengths_A": [6.343, 6.343, 6.343], "face": "(111)", "cells_in_the_ending": 1, "outer_planes_before_relaxing": "Mg, Ge at 0.9 Å, Mg at 1.8 Å", "on_the_relaxed_bare_face": "each element's outermost atom lies at a depth of 0.0 Å for Mg and 0.7 Å for Ge", "hse06_gap_eV": 0.42, "r2scan_rvv10_gap_without_spin_orbit_coupling_eV": 0.39, "spin_orbit_coupling_included": true, "bare_ionisation_energy_eV": 3.28, "bare_electron_affinity_eV": 2.86}, "film": {"formula": "AlAs", "space_group": "F-43m", "lattice_lengths_A": [5.667, 5.667, 5.667], "face": "(110)", "cells_in_the_ending": 1, "outer_planes_before_relaxing": "AlAs, AlAs at 2.0 Å", "on_the_relaxed_bare_face": "each element's outermost atom lies at a depth of 0.0 Å for As and 0.7 Å for Al", "note": "The lattice lengths are the unstrained crystal's, and the bare levels the strained film's.", "hse06_gap_eV": 1.98, "r2scan_rvv10_gap_without_spin_orbit_coupling_eV": 1.76, "spin_orbit_coupling_included": true, "bare_ionisation_energy_eV": 5.66, "bare_electron_affinity_eV": 3.68}, "fit": "4 cells of AlAs(110) on 5 of Mg₂Ge(111), with [1-10] along [1-21], in 87.1 Å² and 177 atoms; the film is strained by −1.1% and −3.1% in the plane and +1.1% along its normal", "values": {"valence_offset_eV": -0.8, "conduction_offset_eV": 0.76, "work_of_separation_J_per_m2": 0.73, "shortest_distance_across_A": 2.51, "interface_dipole_eV": 1.57, "alignment": "straddling (type I), with the lower conduction edge in Mg₂Ge and the higher valence edge in Mg₂Ge"}, "standard_errors": {}, "definitions": {"valence_offset_eV": "The film's valence edge less the substrate's.", "conduction_offset_eV": "The film's conduction edge less the substrate's.", "work_of_separation_J_per_m2": "The energy to part the interface into two relaxed slabs, with the film still strained.", "shortest_distance_across_A": "The shortest distance between an atom of the substrate and one of the film.", "interface_dipole_eV": "How far joining raises the film's levels against the substrate's, from where a common vacuum level puts them."}, "search": ["the learned potential PET-MAD, with D3's dispersion, relaxed 32 placings, and has a work of separation of 0.78 J/m² for this one", "Mg₂Ge ends, before relaxing and in one cell of its face, in Mg, Ge at 0.9 Å, Mg at 1.8 Å", "AlAs ends, before relaxing and in one cell of its face, in AlAs, AlAs at 2.0 Å"], "other_endings": [], "bonding": "shortest distance across 2.51 Å (As–Mg, the film's atom first); contacts within 1.17 times their covalent radii and 0.7 Å of both atoms' shortest: As–Mg 5.7 per nm² at 2.51–2.95 Å, Al–Ge 1.1 per nm² at 2.71 Å, Al–Mg 1.1 per nm² at 2.99 Å", "structure": {"cell_A": [[0.0, 7.768, 0.0], [-11.212, -3.884, 0.0], [0.0, 0.0, 56.0]], "symbols": "Mg Ge Mg Mg Ge Mg Mg Ge Mg Mg Ge Mg Mg Ge Mg Mg Ge Mg Mg Ge Mg Mg Ge Mg Mg Ge Mg Mg Ge Mg Mg Ge Mg Mg Ge Mg Mg Ge Mg Mg Ge Mg Mg Ge Mg Mg Ge Mg Mg Ge Mg Mg Ge Mg Mg Ge Mg Mg Ge Mg Mg Ge Mg Mg Ge Mg Mg Ge Mg Mg Ge Mg Mg Ge Mg Mg Ge Mg Mg Ge Mg Mg Ge Mg Mg Ge Mg Mg Ge Mg Mg Ge Mg Mg Ge Mg Mg Ge Mg Mg Ge Mg Mg Ge Mg Al As Al As Al As Al As Al As Al As Al As Al As Al As Al As Al As Al As Al As Al As Al As Al As Al As Al As Al As Al As Al As Al As Al As Al As Al As Al As Al As Al As Al As Al As Al As Al As Al As Al As Al As Al As", "substrate_atoms": 105, "positions_from_the_learned_potential_A": [[-8.97, 2.59, 6.87], [-8.97, -0.0, 7.57], [-6.73, 1.3, 8.57], [-8.97, -0.0, 10.37], [-6.73, 1.29, 11.31], [-8.97, 2.59, 12.21], [-6.73, 1.29, 14.04], [-8.97, 2.59, 14.96], [-8.97, 0.0, 15.87], [-8.97, 2.59, 17.7], [-8.97, 0.0, 18.62], [-6.73, 1.29, 19.53], [-8.97, 0.0, 21.37], [-6.73, 1.29, 22.28], [-8.97, 2.59, 23.2], [-6.73, 1.29, 25.03], [-8.99, 2.56, 25.92], [-9.01, -0.0, 26.91], [-8.95, 2.66, 28.66], [-9.05, -0.03, 29.93], [-6.83, 1.46, 30.41], [-4.49, 2.59, 6.87], [-4.49, -0.0, 7.57], [-2.24, 1.3, 8.57], [-4.48, -0.0, 10.37], [-2.24, 1.29, 11.31], [-4.48, 2.59, 12.21], [-2.24, 1.29, 14.04], [-4.48, 2.59, 14.96], [-4.48, 0.0, 15.87], [-4.48, 2.59, 17.7], [-4.48, 0.0, 18.62], [-2.24, 1.29, 19.53], [-4.48, 0.0, 21.37], [-2.24, 1.29, 22.28], [-4.48, 2.59, 23.2], [-2.24, 1.29, 25.03], [-4.48, 2.56, 25.9], [-4.48, 0.0, 26.85], [-4.46, 2.59, 28.65], [-4.44, 0.02, 29.85], [-2.14, 1.43, 30.6], [-6.73, -1.29, 6.87], [-6.73, 3.88, 7.57], [-4.48, 5.18, 8.57], [-6.73, 3.88, 10.37], [-4.48, 5.18, 11.31], [-6.73, -1.29, 12.21], [-4.48, 5.18, 14.04], [-6.73, -1.29, 14.96], [-6.73, 3.88, 15.87], [-6.73, -1.29, 17.7], [-6.73, 3.88, 18.62], [-4.48, 5.18, 19.53], [-6.73, 3.88, 21.37], [-4.48, 5.18, 22.28], [-6.73, -1.29, 23.2], [-4.48, 5.18, 25.03], [-6.74, -1.26, 25.97], [-6.72, 3.87, 26.76], [-6.74, -1.29, 28.73], [-6.69, 3.88, 29.34], [-4.54, 5.1, 30.42], [-0.0, 2.59, 6.87], [-0.0, -0.0, 7.57], [-8.97, -2.59, 8.57], [-11.21, 3.88, 10.37], [-8.97, -2.59, 11.31], [-0.0, 2.59, 12.21], [-8.97, -2.59, 14.04], [-11.21, -1.29, 14.96], [0.0, 0.0, 15.87], [-11.21, -1.29, 17.7], [0.0, 0.0, 18.62], [-8.97, -2.59, 19.53], [0.0, 0.0, 21.37], [-8.97, -2.59, 22.28], [-11.21, -1.29, 23.2], [-8.97, -2.59, 25.03], [-11.2, -1.3, 25.96], [-11.18, 3.89, 26.9], [-11.19, -1.3, 28.74], [-11.04, -3.82, 29.71], [-8.56, -2.64, 30.74], [-2.24, 6.47, 6.87], [-2.24, 3.88, 7.57], [-11.21, 1.3, 8.57], [-2.24, 3.88, 10.37], [-11.21, 1.29, 11.31], [-2.24, 6.47, 12.21], [-0.0, 5.18, 14.04], [-2.24, 6.47, 14.96], [-2.24, 3.88, 15.87], [-2.24, 6.47, 17.7], [-2.24, 3.88, 18.62], [-0.0, 5.18, 19.53], [-2.24, 3.88, 21.37], [0.0, 5.18, 22.28], [-2.24, 6.47, 23.2], [0.0, 5.18, 25.03], [-2.24, 6.5, 25.96], [-2.25, 3.89, 26.86], [-2.29, 6.52, 28.73], [-2.31, 3.89, 29.51], [-0.17, 5.25, 30.28], [-10.84, 3.66, 48.42], [-6.41, 1.71, 49.13], [-7.57, 1.71, 46.97], [-9.02, 3.65, 46.83], [-10.41, 3.66, 44.82], [-6.25, 1.72, 44.87], [-7.58, 1.71, 42.82], [-9.02, 3.66, 42.82], [-10.39, 3.66, 40.79], [-6.22, 1.72, 40.79], [-7.58, 1.71, 38.77], [-9.02, 3.66, 38.77], [-10.34, 3.67, 36.7], [-6.23, 1.71, 36.76], [-7.67, 1.71, 34.79], [-9.05, 3.68, 34.57], [-10.68, 3.69, 32.6], [-6.27, 1.69, 32.85], [-5.23, 3.66, 48.42], [-0.8, 1.71, 49.13], [-1.96, 1.71, 46.97], [-3.41, 3.65, 46.83], [-4.8, 3.66, 44.82], [-0.64, 1.72, 44.87], [-1.98, 1.71, 42.82], [-3.41, 3.66, 42.82], [-4.78, 3.66, 40.79], [-0.61, 1.72, 40.79], [-1.98, 1.71, 38.77], [-3.41, 3.66, 38.77], [-4.81, 3.66, 36.82], [-0.6, 1.7, 36.77], [-1.96, 1.71, 34.77], [-3.36, 3.68, 34.86], [-5.1, 3.68, 33.25], [-0.73, 1.83, 32.73], [-10.84, -0.23, 48.42], [-6.41, -2.17, 49.13], [-7.57, -2.17, 46.97], [-9.02, -0.23, 46.83], [-10.41, -0.23, 44.82], [-6.25, 5.6, 44.87], [-7.58, -2.17, 42.82], [-9.02, -0.23, 42.82], [-10.39, -0.23, 40.79], [-6.22, 5.6, 40.79], [-7.58, -2.17, 38.77], [-9.02, -0.23, 38.77], [-10.38, -0.24, 36.73], [-6.21, 5.61, 36.75], [-7.55, -2.18, 34.74], [-9.01, -0.27, 34.68], [-10.32, -0.23, 32.61], [-6.33, -2.14, 32.58], [-5.23, -0.23, 48.42], [-0.8, 5.6, 49.13], [-1.96, 5.6, 46.97], [-3.41, -0.23, 46.83], [-4.8, -0.23, 44.82], [-0.64, 5.6, 44.87], [-1.98, 5.6, 42.82], [-3.41, -0.23, 42.82], [-4.78, -0.23, 40.79], [-0.61, 5.6, 40.79], [-1.98, 5.6, 38.77], [-3.41, -0.23, 38.77], [-4.75, -0.22, 36.7], [-0.57, 5.61, 36.77], [-1.94, 5.62, 34.77], [-3.4, -0.24, 34.61], [-4.81, -0.19, 32.55], [-0.67, 5.52, 32.74]], "relaxed_positions_A": [[-8.97, 2.59, 6.87], [-8.97, -0.0, 7.57], [-6.73, 1.3, 8.57], [-8.97, -0.0, 10.37], [-6.73, 1.29, 11.31], [-8.97, 2.59, 12.21], [-6.73, 1.29, 14.04], [-8.97, 2.59, 14.96], [-8.97, 0.0, 15.87], [-8.97, 2.59, 17.7], [-8.97, 0.0, 18.62], [-6.73, 1.29, 19.53], [-8.97, 0.0, 21.37], [-6.73, 1.29, 22.28], [-8.97, 2.59, 23.2], [-6.73, 1.29, 25.03], [-8.98, 2.55, 25.92], [-9.01, -0.01, 26.9], [-8.95, 2.66, 28.67], [-9.05, -0.03, 29.96], [-6.83, 1.45, 30.42], [-4.49, 2.59, 6.87], [-4.49, -0.0, 7.57], [-2.24, 1.3, 8.57], [-4.48, -0.0, 10.37], [-2.24, 1.29, 11.31], [-4.48, 2.59, 12.21], [-2.24, 1.29, 14.04], [-4.48, 2.59, 14.96], [-4.48, 0.0, 15.87], [-4.48, 2.59, 17.7], [-4.48, 0.0, 18.62], [-2.24, 1.29, 19.53], [-4.48, 0.0, 21.37], [-2.24, 1.29, 22.28], [-4.48, 2.59, 23.2], [-2.24, 1.29, 25.03], [-4.48, 2.55, 25.9], [-4.48, -0.0, 26.86], [-4.46, 2.58, 28.65], [-4.45, 0.02, 29.87], [-2.15, 1.42, 30.61], [-6.73, -1.29, 6.87], [-6.73, 3.88, 7.57], [-4.48, 5.18, 8.57], [-6.73, 3.88, 10.37], [-4.48, 5.18, 11.31], [-6.73, -1.29, 12.21], [-4.48, 5.18, 14.04], [-6.73, -1.29, 14.96], [-6.73, 3.88, 15.87], [-6.73, -1.29, 17.7], [-6.73, 3.88, 18.62], [-4.48, 5.18, 19.53], [-6.73, 3.88, 21.37], [-4.48, 5.18, 22.28], [-6.73, -1.29, 23.2], [-4.48, 5.18, 25.03], [-6.74, -1.25, 25.98], [-6.72, 3.87, 26.76], [-6.74, -1.3, 28.73], [-6.69, 3.87, 29.35], [-4.54, 5.09, 30.41], [-0.0, 2.59, 6.87], [-0.0, -0.0, 7.57], [-8.97, -2.59, 8.57], [-11.21, 3.88, 10.37], [-8.97, -2.59, 11.31], [0.0, 2.59, 12.21], [-8.97, -2.59, 14.04], [-11.21, -1.29, 14.96], [0.0, 0.0, 15.87], [-11.21, -1.29, 17.7], [0.0, 0.0, 18.62], [-8.97, -2.59, 19.53], [0.0, 0.0, 21.37], [-8.97, -2.59, 22.28], [-11.21, -1.29, 23.2], [-8.97, -2.59, 25.03], [-11.21, -1.3, 25.97], [-11.16, 3.88, 26.89], [-11.18, -1.32, 28.76], [-11.05, -3.84, 29.72], [-8.56, -2.64, 30.73], [-2.24, 6.47, 6.87], [-2.24, 3.88, 7.57], [-11.21, 1.3, 8.57], [-2.24, 3.88, 10.37], [-11.21, 1.29, 11.31], [-2.24, 6.47, 12.21], [0.0, 5.18, 14.04], [-2.24, 6.47, 14.96], [-2.24, 3.88, 15.87], [-2.24, 6.47, 17.7], [-2.24, 3.88, 18.62], [0.0, 5.18, 19.53], [-2.24, 3.88, 21.37], [0.0, 5.18, 22.28], [-2.24, 6.47, 23.2], [0.0, 5.18, 25.03], [-2.23, 6.5, 25.98], [-2.26, 3.88, 26.85], [-2.3, 6.51, 28.75], [-2.32, 3.88, 29.5], [-0.17, 5.23, 30.27], [-10.83, 3.66, 48.44], [-6.4, 1.72, 49.16], [-7.56, 1.72, 47.0], [-9.01, 3.66, 46.86], [-10.4, 3.66, 44.84], [-6.24, 1.72, 44.89], [-7.58, 1.72, 42.85], [-9.01, 3.66, 42.85], [-10.38, 3.66, 40.82], [-6.21, 1.72, 40.82], [-7.58, 1.72, 38.8], [-9.01, 3.66, 38.8], [-10.34, 3.68, 36.71], [-6.23, 1.71, 36.78], [-7.66, 1.73, 34.81], [-9.06, 3.69, 34.58], [-10.71, 3.69, 32.58], [-6.26, 1.7, 32.85], [-5.22, 3.66, 48.44], [-0.8, 1.72, 49.16], [-1.96, 1.72, 47.0], [-3.4, 3.66, 46.86], [-4.79, 3.66, 44.84], [-0.64, 1.72, 44.89], [-1.97, 1.72, 42.85], [-3.41, 3.66, 42.85], [-4.77, 3.66, 40.82], [-0.6, 1.72, 40.82], [-1.97, 1.72, 38.8], [-3.41, 3.66, 38.8], [-4.81, 3.66, 36.82], [-0.6, 1.71, 36.8], [-1.95, 1.72, 34.78], [-3.37, 3.69, 34.86], [-5.1, 3.7, 33.24], [-0.71, 1.85, 32.73], [-10.83, -0.22, 48.44], [-6.4, -2.16, 49.16], [-7.56, -2.17, 47.0], [-9.01, -0.22, 46.86], [-10.4, -0.22, 44.84], [-6.24, 5.61, 44.89], [-7.58, -2.16, 42.85], [-9.01, -0.22, 42.85], [-10.38, -0.22, 40.82], [-6.21, 5.61, 40.82], [-7.58, -2.16, 38.8], [-9.01, -0.22, 38.8], [-10.37, -0.24, 36.74], [-6.21, 5.62, 36.79], [-7.54, -2.19, 34.76], [-9.0, -0.26, 34.68], [-10.3, -0.2, 32.59], [-6.34, -2.12, 32.6], [-5.22, -0.22, 48.44], [-0.8, 5.6, 49.16], [-1.96, 5.6, 47.0], [-3.4, -0.22, 46.86], [-4.79, -0.22, 44.84], [-0.64, 5.61, 44.89], [-1.97, 5.6, 42.85], [-3.41, -0.22, 42.85], [-4.77, -0.22, 40.82], [-0.6, 5.61, 40.82], [-1.97, 5.6, 38.8], [-3.41, -0.22, 38.8], [-4.74, -0.21, 36.71], [-0.57, 5.62, 36.8], [-1.93, 5.62, 34.79], [-3.4, -0.23, 34.62], [-4.81, -0.19, 32.55], [-0.69, 5.52, 32.74]], "largest_force_eV_per_A": 0.027}, "run_times": ["structure search with the learned potential PET-MAD and D3 (177 atoms): 231 s on 16 vCPUs (AMD EPYC).", "r²SCAN+rVV10 potentials and edges of a bulk crystal in our DFT code, 2 runs (2 to 3 atoms): 4 s each on 16 vCPUs (AMD EPYC).", "HSE06 band edges of a bulk crystal in our DFT code, 2 runs (2 to 3 atoms): 6 to 9 s each on 16 vCPUs (AMD EPYC).", "r²SCAN+rVV10 relaxation of a slab in our DFT code, 3 runs (72 to 177 atoms): 51 to 260 s each on 16 vCPUs (AMD EPYC).", "r²SCAN+rVV10 single point of a slab in our DFT code, 3 runs (72 to 177 atoms): 37 to 254 s each on 16 vCPUs (AMD EPYC)."]}